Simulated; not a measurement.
{"formula": "AcBiV2O8", "space_group": "I-4m2", "property": "effective masses", "method": {"name": "r²SCAN without spin–orbit coupling or phonons, as the bare bands' conductivity masses, averaged over each edge's carriers at 300 K", "program": "The DFT code and BoltzTraP2 26.3.1"}, "notes": ["A carrier's mass is the harmonic mean over directions.", "The distance to the next band is the least at one k-point, among the states within 0.1 eV of the edge.", "Spin–orbit coupling on its heavy atoms can change the masses markedly.", "Coordinates of k are in the reciprocal axes of the conventional cell.", "The remaining notes are on the crystal's structure and ground state.", "With spin–orbit coupling a gap in r²SCAN is usually too narrow, so it needn't be nearer the real one than the gap without."], "caution": "Some of these results are doubtful; see the notes after them.", "structure": {"cell": {"a": 7.485, "c": 6.577}, "sites": [["Bi", "2a", 0, 0, 0], ["Ac", "2c", 0, 0.5, 0.25], ["V", "2b", 0, 0, 0.5], ["V", "2d", 0, 0.5, 0.75], ["O", "8i", 0.1729, 0, 0.6705], ["O", "8i", 0.3193, 0, 0.0895]], "relaxed_in": "r²SCAN", "starting_structure": "a guess, made by putting other elements into another crystal's structure, and relaxing or resizing it with learned potentials"}, "values": {"electron_mass_mₑ": 1.7, "electron_masses_by_direction_mₑ": {"in the ab plane": 3.9, "along c": 0.79}, "electron_density_of_states_mass_mₑ": 3.4, "effective_density_of_conduction_states_at_300_K_per_cm3": 1.6e+20, "conduction_bottom_at": "near k = (0, 0, 0.53)", "distance_to_the_next_conduction_band_eV": 0.27, "hole_mass_mₑ": 4.0, "hole_masses_by_direction_mₑ": {"in the ab plane": 7.7, "along c": 2.0}, "hole_density_of_states_mass_mₑ": 6.7, "effective_density_of_valence_states_at_300_K_per_cm3": 4.3e+20, "valence_top_at": "zone-boundary point k = (0.5, 0.5, 0.5)", "distance_to_the_next_valence_band_eV": 0.0}, "ground_state": {"method": "r²SCAN", "program": "dft", "energy_above_hull_meV_per_atom": 20, "magnetic_order": "none"}, "notes_on_the_results": {"notes": ["The remaining notes are on the crystal's structure and ground state.", "Without spin–orbit coupling, a wide gap in r²SCAN of an oxide of Bi is typically within about 10% of the measured edge of absorption."], "on_the_method": {"known_error": "We have no test on bands as narrow as its holes', whose masses depend strongly on the functional, and whose real carriers often hop as small polarons."}}, "run_times": {"this_property": ["r²SCAN single point with band energies, 2 runs (12 atoms, 45 k-points): 12 s (bands at 1 k-point) and 33 s (bands at 40 k-points) on 4 vCPUs (Intel Xeon).", "r²SCAN single point with band energies, 4 runs (12 atoms, 45 k-points): from 15 s to 31 s (both of those: bands at 320 k-points) on 16 vCPUs, summing to 97 s.", "BoltzTraP2, band interpolation and Boltzmann transport (12 atoms, 7 bands, 428 irreducible k-points): 5 s on 4 vCPUs (AMD EPYC).", "Together these used 29 vCPU-minutes."]}}